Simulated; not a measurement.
{"property": "how strain changes a point defect's energies", "host": "α-quartz", "formula": "SiO2", "defect": "Ga on a site of Si paired with S on a site of O", "symbol": "Ga_Si–S_O", "method": "Plane-wave PAW DFT, in a supercell of 144 sites with one k-point away from Γ, Gaussian smearing of 0.01 eV and no symmetry, at 0 K and without vibrations, dispersion or spin–orbit coupling. Each charge starts from its own lowest site, structure and spin, which a search of many sites, rebonded shapes and random moves had found in r²SCAN and HSE06, without strain and with an older build. HSE06 relaxed the atoms to 0.005 eV/Å without strain, and to 0.01 at each strain of the series. DD-r²SCAN and r²SCAN each moved the atoms again, without strain. Each method has its own lattice and elastic constants, and its cutoff's middle is 510 eV in HSE06, 570 eV in DD-r²SCAN and 570 eV in r²SCAN. DD-r²SCAN is a dielectric-dependent global hybrid on r²SCAN, whose 41.7% of exact exchange is the inverse of r²SCAN's optical permittivity. G₀W₀ gives only the slope of the host's gap, on r²SCAN's orbitals and lattice and among 4×4×2 k-points, and warned that its gap or screening isn't converged. Each relaxed cell was searched for lower electronic states, with an open shell's net spin held. A strained one starts from the unstrained structure and magnetic order, so another form may come lower under strain. Dipoles come from the stress less the perfect supercell's, averaged over the defect's own symmetry. Charged formation energies have Kumagai and Oba's correction, with r²SCAN's static permittivity and its slope in the strain. Their dipoles take the band edge's own slope, in place of the program's estimated offset.", "known_error": "Against measurements, and as a share of their mean size, HSE06 missed the volumes of 12 dopants in Si, Ge, GaAs and diamond by 20% on average, the pressure shifts of 16 levels in Si, Ge, GaAs and InP by 19%, and the traceless dipoles of 6 defects in Si and diamond by 26%, with every clear sign right. Most of those levels' shifts are largely the band's own. No other host was checked, and so no oxide or nitride.", "definitions": "Strain and stress are positive in tension. The conventional cell's a lies along x and its b in the plane of x and y, and tensors are listed as xx, yy, zz, yz, xz and xy. The elastic dipole is minus the formation energy's slope in the strain, with the atoms' chemical potentials fixed. The relaxation volume is that energy's slope in the pressure, where 1 Å³ is 6.24 meV/GPa. It's the crystal's change of volume at a fixed number of sites. An atom's listed neighbours are only its nearest, and may leave out bonds that are over about a tenth longer. A charged defect's values depend on where its electrons go, and have the Fermi level tied to the valence band's top unless they name the conduction band. Where a strain splits either edge, dipoles and slopes take its mean, while the series takes the highest valence state and the lowest conduction one. Under biaxial strain the crystal is a film on the named plane with a free face, and under uniaxial stress a bar along the named direction with free sides, both by linear elasticity. Slopes are for the printed orientation under each equivalent plane or direction. The series takes at each sign the one that lowers the energy most, as if the defect could turn. Each charge is oriented and turned by itself, so the difference of two charges' printed slopes needn't be a level's. The values hold only for the printed form and its copies under the host's symmetry. Any form on an unlike site or along an unlike bond wasn't strained, though it can lie close in energy and have slopes of the other sign.", "notes": ["In this host relaxation volumes, and the slopes that follow from them, can depend on the supercell's size. In r²SCAN a larger supercell changed 5 of 14 tested states' relaxation volumes in this host by 12 to 26%.", "A charged state's volume from the pressure series' energies is rough in this host. A level that involves a strongly relaxed state can depend on the cell. ", "By the search it can also take the charge +2 and +3, at which it wasn't strained.", "All the methods share a supercell and k-point that needn't have the host's symmetry. Where an unpaired electron has nearly equal orbitals to choose from, that can pick one or turn the dipole.", "In HSE06 even the far atoms around the charge +1 moved by a mean 0.12 Å, so its dipole probably depends on the supercell."], "host_crystal": {"space_group": "P3_221", "a_b_c_Å": {"HSE06": [4.982, 4.982, 5.467], "DD-r²SCAN": [4.904, 4.904, 5.392], "r²SCAN": [4.919, 4.919, 5.416]}, "volume_per_atom_Å3": {"HSE06": 13.06, "DD-r²SCAN": 12.48, "r²SCAN": 12.61}, "bulk_modulus_GPa": {"HSE06": 32, "DD-r²SCAN": 36, "r²SCAN": 38}, "elastic_constants_in_HSE06_GPa": {"C11": 87, "C12": -3, "C13": 7, "C14": 20, "C24": -20, "C33": 94, "C44": 55, "C56": 20, "C66": 45}, "band_gap_eV": {"HSE06": 7.7, "DD-r²SCAN": 10.63, "r²SCAN": 6.61}, "gap_under_pressure_meV_per_GPa": {"HSE06": 105.0, "DD-r²SCAN": 129.0, "r²SCAN": 93.1, "G₀W₀": 77.2}, "dipole_to_add_per_unit_charge_for_the_conduction_band_in_HSE06_eV": [3.5, 3.5, 3.0, 0.0, 0.0, 0.0]}, "states": [{"charge": 1, "net_spin_μB": 0, "structure_in_HSE06": {"point_group_within_0.1_Å": "1", "in_words": "One S lies between the sites, with 1 O at 1.63 Å, 1 Si at 2.28 Å and 1 Ga at 2.36 Å. One Ga lies between the sites, with 2 O at 1.74 to 1.75 Å, 1 O at 2.08 Å and 1 S at 2.36 Å. A site of O, which in the perfect crystal has 2 neighbours at a mean 1.61 Å, is empty, with 1 Si at 1.63 Å from its middle. A site of Si, which in the perfect crystal has 4 neighbours at a mean 1.61 Å, is empty, with 1 O at 1.58 Å, 1 O at 2.09 Å and 1 O at 2.26 Å from its middle. The host's other largest moves are O by 0.71 Å, O by 0.61 Å, O by 0.58 Å and O by 0.51 Å.", "nearest_atoms_Å": ["S -0.72 -0.65 -0.16", "Ga 0.76 1.18 -0.11", "O -1.10 -0.64 1.43", "Si 0.82 -2.12 -0.98", "O 1.69 1.02 1.35", "O -0.50 2.38 -0.28", "O 2.22 1.31 -1.60", "O -2.15 1.15 3.24"]}, "Bader_charges_and_volumes_in_HSE06": "S +0.06 e and 21.5 Å³; Ga +1.90 e and 9.5 Å³; the perfect host's O -1.68 e and 18.2 Å³; the perfect host's Si +3.35 e and 2.7 Å³", "elastic_dipole_eV": {"HSE06": [-5.5, 2.6, -9.0, -5.2, 11.0, -1.5], "DD-r²SCAN": [-3.9, 4.7, -7.6, -5.0, 11.0, -2.0], "r²SCAN": [-2.6, 5.2, -6.0, -4.6, 10.2, -1.8]}, "relaxation_volume_Å3": {"HSE06": -18.1, "DD-r²SCAN": -8.3, "r²SCAN": -2.9}, "relaxation_volume_with_the_Fermi_level_at_the_conduction_band_Å3": {"HSE06": -1.2, "DD-r²SCAN": 12.4, "r²SCAN": 12.0}, "slopes_of_the_formation_energy": {"meV_per_%_of_biaxial_strain": {"(0 0 1)": {"HSE06": 15, "DD-r²SCAN": -21, "r²SCAN": -40}}, "meV_per_%_of_strain_under_uniaxial_stress": {"[1 0 0]": {"HSE06": 30, "DD-r²SCAN": 20, "r²SCAN": 13}, "[1 1 0]": {"HSE06": 45, "DD-r²SCAN": 36, "r²SCAN": 18}, "[0 1 0]": {"HSE06": -53, "DD-r²SCAN": -82, "r²SCAN": -81}}}}, {"charge": 0, "net_spin_μB": 1, "structure_in_HSE06": {"point_group_within_0.04_Å": "1", "in_words": "One S has 1 Si at 2.14 Å and 1 Ga at 2.36 Å, and lies 0.64 Å from a site of O, which in the perfect crystal has 2 neighbours at a mean 1.61 Å. One Ga has 3 O at 1.76 to 1.79 Å and 1 S at 2.36 Å, and lies 0.45 Å from a site of Si, which in the perfect crystal has 4 neighbours at a mean 1.61 Å. The host's other largest moves are O by 0.53 Å, O by 0.41 Å, O by 0.40 Å and O by 0.39 Å. The largest moments, in μB, are 0.80 on S.", "nearest_atoms_Å": ["S -0.30 -0.85 -0.79", "Ga 0.24 0.87 0.73", "O -0.34 2.26 -0.22", "O 1.95 0.90 1.15", "O -0.84 0.10 1.94", "Si 1.39 -2.00 -1.40", "O 0.67 -3.25 -2.07", "O 1.54 -4.59 -4.09"]}, "Bader_charges_and_volumes_in_HSE06": "S -0.64 e and 27.6 Å³; Ga +1.96 e and 9.0 Å³", "elastic_dipole_eV": {"HSE06": [5.1, 4.8, 3.8, 0.7, -0.4, -3.8], "DD-r²SCAN": [6.2, 5.4, 4.7, 1.1, -0.1, -4.3], "r²SCAN": [6.0, 5.3, 4.1, 1.1, 0.4, -3.7]}, "relaxation_volume_Å3": {"HSE06": 23.3, "DD-r²SCAN": 24.3, "r²SCAN": 22.0}, "slopes_of_the_formation_energy": {"meV_per_%_of_biaxial_strain": {"(0 0 1)": {"HSE06": -94, "DD-r²SCAN": -108, "r²SCAN": -104}}, "meV_per_%_of_strain_under_uniaxial_stress": {"[1 0 0]": {"HSE06": -44, "DD-r²SCAN": -46, "r²SCAN": -43}, "[1 1 0]": {"HSE06": -12, "DD-r²SCAN": -4, "r²SCAN": -5}, "[0 1 0]": {"HSE06": -78, "DD-r²SCAN": -88, "r²SCAN": -82}}}}, {"charge": -1, "net_spin_μB": 0, "structure_in_HSE06": {"point_group_within_0.1_Å": "1", "in_words": "One Ga has 3 O at 1.79 to 1.82 Å and 1 S at 2.21 Å, and lies 0.21 Å from a site of Si, which in the perfect crystal has 4 neighbours at a mean 1.61 Å. One S has 1 Si at 2.04 Å and 1 Ga at 2.21 Å, and lies 0.70 Å from a site of O, which in the perfect crystal has 2 neighbours at a mean 1.61 Å. The host's other largest moves are O by 0.61 Å, O by 0.47 Å, O by 0.46 Å and O by 0.41 Å.", "nearest_atoms_Å": ["Ga 0.51 0.63 -0.78", "S -0.57 -0.59 0.72", "O -0.24 2.19 -1.26", "O 2.17 0.91 -0.10", "O 0.62 -0.46 -2.23", "Si -2.32 0.33 1.22", "O -3.18 -0.84 1.91", "O -4.70 -0.88 4.00"]}, "Bader_charges_and_volumes_in_HSE06": "Ga +1.91 e and 9.1 Å³; S -1.26 e and 29.8 Å³", "elastic_dipole_eV": {"HSE06": [10.2, 3.2, 5.1, 2.0, -2.1, -2.2], "DD-r²SCAN": [11.3, 4.2, 6.1, 1.5, -2.2, -2.4], "r²SCAN": [11.1, 4.3, 6.3, 1.0, -2.0, -2.3]}, "relaxation_volume_Å3": {"HSE06": 31.3, "DD-r²SCAN": 32.4, "r²SCAN": 30.7}, "relaxation_volume_with_the_Fermi_level_at_the_conduction_band_Å3": {"HSE06": 14.5, "DD-r²SCAN": 11.7, "r²SCAN": 15.8}, "slopes_of_the_formation_energy": {"meV_per_%_of_biaxial_strain": {"(0 0 1)": {"HSE06": -127, "DD-r²SCAN": -145, "r²SCAN": -139}}, "meV_per_%_of_strain_under_uniaxial_stress": {"[1 0 0]": {"HSE06": -89, "DD-r²SCAN": -97, "r²SCAN": -94}, "[1 1 0]": {"HSE06": -34, "DD-r²SCAN": -28, "r²SCAN": -23}, "[0 1 0]": {"HSE06": -59, "DD-r²SCAN": -61, "r²SCAN": -57}}}}], "levels": [{"transition": "(+1/0)", "above_the_valence_band_eV": {"HSE06": 1.92, "DD-r²SCAN": 3.61, "r²SCAN": 1.16}, "growth_of_its_distance_from_the_valence_band_meV_per_GPa": {"HSE06": 258, "DD-r²SCAN": 203, "r²SCAN": 156}, "growth_of_its_distance_from_the_conduction_band_meV_per_GPa": {"HSE06": -153, "DD-r²SCAN": -74, "r²SCAN": -63}}, {"transition": "(0/-1)", "above_the_valence_band_eV": {"HSE06": 2.8, "DD-r²SCAN": 4.6, "r²SCAN": 2.06}, "growth_of_its_distance_from_the_valence_band_meV_per_GPa": {"HSE06": 50, "DD-r²SCAN": 51, "r²SCAN": 54}, "growth_of_its_distance_from_the_conduction_band_meV_per_GPa": {"HSE06": 55, "DD-r²SCAN": 78, "r²SCAN": 39}}], "agreement_of_the_methods": "Each of the defect's volumes and slopes has 3 methods. Of the 21 that aren't close to zero, they differ on the sign of 2 (the volume of the charge +1 at the conduction band and the biaxial slope for the charge +1 on (0 0 1)), and their range is a median 30% of the largest size. They agree on the order of the charges' volumes.", "series_in_HSE06": {"hydrostatic_pressure": {"volume_change_%": [-1.5, 0.0, 1.5], "pressure_GPa": [0.52, 0.0, -0.45], "band_gap_eV": [7.754, 7.702, 7.649], "charge_+1": {"change_in_formation_energy_meV": [-45, 0, 68], "the_same_at_the_conduction_band_meV": [7, 0, 15], "mean_distance_from_S_to_its_1_nearest_O_Å": [1.632, 1.633, 1.633], "mean_distance_from_Ga_to_its_2_nearest_O_Å": [1.744, 1.745, 1.745]}, "charge_0": {"change_in_formation_energy_meV": [71, 0, -66], "mean_distance_from_S_to_its_1_nearest_Si_Å": [2.134, 2.138, 2.143], "mean_distance_from_Ga_to_its_3_nearest_O_Å": [1.776, 1.776, 1.777]}, "charge_-1": {"change_in_formation_energy_meV": [96, 0, -93], "mean_distance_from_Ga_to_its_3_nearest_O_Å": [1.806, 1.807, 1.807], "mean_distance_from_S_to_its_1_nearest_Si_Å": [2.04, 2.043, 2.046]}, "(+1/0)_above_the_valence_band_eV": [2.036, 1.921, 1.787], "(0/-1)_above_the_valence_band_eV": [2.826, 2.8, 2.773]}, "biaxial_strain_on_(0 0 1)": {"strain_%": [-2.0, -1.0, 0.0, 1.0, 2.0], "stress_GPa": [-1.82, -0.88, 0.0, 0.78, 1.53], "volume_change_per_unit_strain": 1.85, "band_gap_eV": [7.834, 7.768, 7.702, 7.633, 7.55], "rise_of_the_valence_top_beyond_its_mean_slope_meV": [-1, -1, 0, 4, 21], "charge_+1": {"change_in_formation_energy_meV": [14, -3, 0, 33, 124], "the_same_at_the_conduction_band_meV": [146, 63, 0, -36, -28], "mean_distance_from_S_to_its_1_nearest_O_Å": [1.634, 1.633, 1.633, 1.632, 1.633], "mean_distance_from_Ga_to_its_2_nearest_O_Å": [1.744, 1.744, 1.745, 1.745, 1.745]}, "charge_0": {"change_in_formation_energy_meV": [196, 95, 0, -89, -168], "mean_distance_from_S_to_its_1_nearest_Si_Å": [2.127, 2.133, 2.138, 2.145, 2.151], "mean_distance_from_Ga_to_its_3_nearest_O_Å": [1.774, 1.775, 1.776, 1.777, 1.778]}, "charge_-1": {"change_in_formation_energy_meV": [264, 129, 0, -126, -256], "mean_distance_from_Ga_to_its_3_nearest_O_Å": [1.804, 1.805, 1.807, 1.808, 1.809], "mean_distance_from_S_to_its_1_nearest_Si_Å": [2.035, 2.039, 2.043, 2.046, 2.05]}, "(+1/0)_above_the_valence_band_eV": [2.103, 2.019, 1.921, 1.799, 1.629], "(0/-1)_above_the_valence_band_eV": [2.868, 2.835, 2.8, 2.763, 2.713]}, "uniaxial_stress_along_[1 0 0]_unless_another_is_named": {"strain_%": [-1.0, 0.0, 1.0], "stress_GPa": [-0.8, 0.0, 0.8], "volume_change_per_unit_strain": 0.89, "band_gap_eV": [7.733, 7.702, 7.657], "rise_of_the_valence_top_beyond_its_mean_slope_meV": [0, 0, 13], "charge_+1": {"direction": ["[1 1 0]", null, "[0 1 0]"], "change_in_formation_energy_meV": [-40, 0, -34], "the_same_at_the_conduction_band_meV": [-9, 0, -79], "mean_distance_from_S_to_its_1_nearest_O_Å": [1.633, 1.633, 1.633], "mean_distance_from_Ga_to_its_2_nearest_O_Å": [1.746, 1.745, 1.746]}, "charge_0": {"direction": ["[1 1 0]", null, "[0 1 0]"], "change_in_formation_energy_meV": [11, 0, -78], "mean_distance_from_S_to_its_1_nearest_Si_Å": [2.136, 2.138, 2.143], "mean_distance_from_Ga_to_its_3_nearest_O_Å": [1.776, 1.776, 1.777]}, "charge_-1": {"direction": ["[1 1 0]", null, "[1 0 0]"], "change_in_formation_energy_meV": [34, 0, -103], "mean_distance_from_Ga_to_its_3_nearest_O_Å": [1.807, 1.807, 1.808], "mean_distance_from_S_to_its_1_nearest_Si_Å": [2.041, 2.043, 2.046]}, "(+1/0)_above_the_valence_band_eV": [1.972, 1.921, 1.877], "(0/-1)_above_the_valence_band_eV": [2.824, 2.8, 2.776]}}, "run_times": ["HSE06 relaxation and search for lower states of the perfect supercell, in the DFT code (144 atoms): 24 s on one H200.", "HSE06 relaxation and search for lower states, in the DFT code, 3 runs (144 atoms): 28 to 36 s each on one H100.", "HSE06 relaxations and searches for lower states under strain of the perfect supercell, in the DFT code, 2 runs (144 atoms): 36 to 37 s each on one H100.", "HSE06 relaxations and searches for lower states under strain of the perfect supercell, in the DFT code, 3 runs (144 atoms): 38 to 68 s each on one H200.", "HSE06 relaxations and searches for lower states under strain, in the DFT code, 3 runs (144 atoms): 139 to 194 s each on one H100.", "DD-r²SCAN relaxation and search for lower states of the perfect supercell, in the DFT code (144 atoms): 47 s on one H200.", "DD-r²SCAN relaxation and search for lower states, in the DFT code, 3 runs (144 atoms): 39 to 45 s each on one H100.", "r²SCAN relaxation and search for lower states of the perfect supercell, in the DFT code (144 atoms): 97 s on 8 vCPUs (AMD EPYC).", "r²SCAN relaxation and search for lower states, in the DFT code, 3 runs (144 atoms): 127 to 244 s each on 8 vCPUs (AMD EPYC 9755)."]}